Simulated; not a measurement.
{"formula": "In2Po3", "space_group": "Imm2", "property": "orbital make-up of the electronic states", "method": {"name": "r²SCAN+rVV10, with Löwdin's projections of the states", "program": "our DFT code", "known_error": "In our tests on 61 crystals, our DFT code and VASP agreed within 0.05 eV on a centre and 1 point on a share nine times in ten, but another choice of orbitals often changes a share by 10 to 60% of itself, and typically moves a centre by 0.1 eV, or by 0.3 for an early metal's d and 0.7 for a metal's p."}, "notes": ["Our DFT code projects the states on free atoms' orbitals, made orthogonal by Löwdin's method, and our own script averages over energy, so counts and shares are approximate.", "A shell's centre is the mean energy of the middle 80% of its filled states, over all its element's atoms, and its marks are the means around their 10% and 90% points. Its count includes its share of the bonds, so a formally empty shell has one too.", "Energies are from the Fermi level, and states are counted down to −17 eV. A shell may have gaps between its marks, so its centre is a mean and needn't be a level. Weight in a distant band can pull a mark far out, and the centre too.", "Densities of states are of both spins, and are converged to about 5%, except beside narrow peaks and in dips. Those at the Fermi level are averaged over about 0.1 eV, so beside a steep edge they take in its tail.", "The rest of the states lies in shells that aren't named, such as most elements' outer s, or in no orbital, as between the atoms.", "These states are calculated without spin–orbit coupling, which would split In 5p and Po 6p.", "The remaining notes are on the crystal's structure and ground state.", "Nearly all the compounds of Po from which the hull is built are copies of like elements' compounds, so a missing competing phase is likelier than usual."], "caution": "The crystal's structure or ground state is in some doubt; see the notes after the results.", "values": {"filled_shells": {"In 5s": {"electrons_per_atom": 1.2, "centre_eV": -6.02, "lower_mark_eV": -9.7, "upper_mark_eV": -4.2}, "In 5p": {"electrons_per_atom": 1.7, "centre_eV": -4.31, "lower_mark_eV": -13.3, "upper_mark_eV": -1.6}, "Po 6p": {"electrons_per_atom": 4.2, "centre_eV": -2.75, "lower_mark_eV": -5.6, "upper_mark_eV": -1.0}}, "states_at_the_fermi_level_per_eV_per_atom": 0.015, "mean_states_per_eV_per_atom_in_ranges_from_the_fermi_level": {"−1.5 to 0 eV": 0.34, "−0.3 to 0 eV": 0.091, "0 to 0.3 eV": 0.009, "0 to 1.5 eV": 0.36}, "shares_at_the_fermi_level_percent": {"Po 6p": 95, "In 5s": 2, "In 5p": 1, "the rest": 2}, "states_at_the_fermi_level_per_eV_per_atom_of_its_element": {"In 5s": 0.001, "In 5p": 0.0, "Po 6p": 0.023}}, "structure": {"cell": {"a": 4.491, "b": 13.484, "c": 6.347}, "sites": [["In", "4d", 0, 0.161, 0], ["Po", "2a", 0, 0, 0.288], ["Po", "4d", 0, 0.3554, 0.201]], "relaxed_in": "r²SCAN+rVV10", "starting_structure": "a guess, made by putting other elements into another crystal's structure, with its cell estimated from like compounds, by learned potentials and a fit to DFT's volumes"}, "ground_state": {"method": "r²SCAN+rVV10", "program": "our DFT code", "energy_above_hull_meV_per_atom": 8, "magnetic_order": "none"}, "notes_on_the_results": {"notes": ["Within 1.5 eV of the Fermi level the density of states, per eV and atom and averaged over about 0.1 eV, is highest (0.78) at the lower end of that range. Within 1.5 eV of the Fermi level it is lowest (0.007) at +0.10 eV.", "The remaining notes are on the crystal's structure and ground state.", "The ground state's bands, in r²SCAN+rVV10, touch or overlap only slightly, and that functional can close a real gap."]}, "run_times": {"this_property": ["Our DFT code, r²SCAN+rVV10 single point with density of states (5 atoms, 8×8×8 k-mesh, 16×16×16 k-mesh for the density of states): 68 s on 16 vCPUs (Intel Xeon)."]}}